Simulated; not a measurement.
{"formula": "RhIrAs6", "space_group": "C2/m", "property": "plasma frequency and Fermi velocity", "method": {"name": "r²SCAN", "program": "The DFT code and BoltzTraP2 26.3.1", "known_error": "In our tests on 28 metals, its plasma frequencies missed the measured ones by 13% in the median and were mostly too high, most of all in the magnets Fe and FeSn, at 1.7 and 2.6 times the measured."}, "caution": "Some of these results are doubtful; see the notes after them.", "structure": {"cell": {"a": 12.032, "b": 8.506, "c": 8.509, "beta": 134.99}, "sites": [["Rh", "4e", 0.25, 0.25, 0], ["Ir", "4f", 0.25, 0.25, 0.5], ["As", "4i", 0.1521, 0, 0.5073], ["As", "4i", 0.1514, 0, 0.7973], ["As", "8j", 0.0005, 0.3546, 0.6523], ["As", "8j", 0.1454, 0.1518, 0.145]], "relaxed_in": "r²SCAN", "starting_structure": "a guess, made by putting other elements into another crystal's structure, and relaxing or resizing it with learned potentials"}, "values": {"plasma_frequency_eV": null, "rms_fermi_velocity_1e5_m_per_s": null, "resistivity_times_mean_free_path_1e-16_ohm_m2": null}, "ground_state": {"method": "r²SCAN", "program": "dft", "energy_above_hull_meV_per_atom": 0, "magnetic_order": "none"}, "notes_on_the_results": {"notes": ["BoltzTraP2 interpolated the bands from 12455 irreducible k-points. The sums over the Fermi surface are at 300 K, without spin–orbit coupling. The plasma frequency is Drude's, unscreened. All electrons are taken to have one mean free path λ, which isn't calculated. Correlations that make electrons heavier are left out. The figures below failed a check, so they are only a guide, and aren't given as values.", "The plasma frequency is 0.27 eV at 2° from the normal to the ab plane and 0.16 across that direction, with a root mean square of 0.21. The root-mean-square velocity is 5.00 × 10⁵ m/s. On their own k-mesh, these sums have 0.001 states per eV and atom at the Fermi level.", "The resistivity times λ is 3600 × 10⁻¹⁶ Ω m² at 2° from the normal to the ab plane, 9500 along b and 9700 at 2° from a, with a harmonic mean of 6100. A product of over 999 isn't given as a value, since it is only rough, and the k-mesh's noise can make it far too low.", "With under 0.02 states per eV and atom at the Fermi level the sums are unsure, since the k-meshes may miss or misjudge such small pockets of carriers. The valence and conduction bands overlap by next to nothing, if at all, so the number of carriers depends strongly on the temperature.", "These figures aren't settled: between the two densest k-meshes that were used, the lowest, the middle and the highest plasma frequency differ by 0.02, 0.01 and 0.03 eV, and their root mean square by 10%.", "A plasma frequency under 0.2 eV may be mostly the k-mesh's noise.", "The remaining notes are on the crystal's structure and ground state.", "The ground state's bands, in r²SCAN, touch or overlap only slightly, and that functional can close a real gap."]}, "run_times": {"this_property": ["r²SCAN single point with band energies, 25 runs (16 atoms, 72 k-points): from 15 s (bands at 78 k-points) to 2.5 min (bands at 320 k-points) on 16 vCPUs, summing to 31 min.", "BoltzTraP2, band interpolation and Boltzmann transport, 4 runs (16 atoms, 4 bands): from 2 s (518 irreducible k-points) to 13 s (1,403 irreducible k-points) on 4 vCPUs (Intel Xeon), summing to 23 s.", "BoltzTraP2, band interpolation and Boltzmann transport, 2 runs (16 atoms, 4 bands): 39 s (4,242 irreducible k-points) and 13 min (12,455 irreducible k-points) on 32 vCPUs.", "Together these used 15 vCPU-hours."]}}